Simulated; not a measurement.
{"property": "nucleation of a metal on a surface: a small cluster, flat against heaped", "metal": "Mn", "atoms": 6, "substrate": "β-Si₃N₄(10-10) with 4.5 NH₂ and 4.5 NH per nm²", "series": ["Mn clusters on β-Si₃N₄(10-10) with 4.5 NH₂ and 4.5 NH per nm², by the number of atoms", "Clusters of 6 atoms on β-Si₃N₄(10-10) with 4.5 NH₂ and 4.5 NH per nm², by the metal", "Clusters of 6 Mn atoms, by the substrate"], "slab": "The slab was cut from the bulk crystal, with six planes of Si. Its lowest layers are held at the bulk's places, and their cut bonds are capped with H. Its top was annealed with the learned potential PET-MAD-S 1.6, and r²SCAN+rVV10 then chose among several forms. Its cell has 120 atoms.", "method": "Plane-wave PAW DFT, with a dipole correction, a 2×2 k-mesh and 0.03 eV of Gaussian smearing, from which the energies are extrapolated to none. r²SCAN+rVV10 (cutoff 510 eV) chose the structures. PBEsol (510 eV) and rev-vdW-DF2 (510 eV) relaxed those again wherever they give a value, with no wider search. All are on r²SCAN+rVV10's lattice. HSE06+D3(BJ) (510 eV) gives single points on r²SCAN+rVV10's structures. In the DFT code each final energy had a search for lower electronic states with collinear spins, which doesn't try every magnetic order. There is no spin–orbit, zero-point or thermal term, and no vibrations were calculated. The free atom is in each method's lowest state, which needn't be the real atom's.", "search": "The learned potentials PET-MAD-S v1.6.0 and PET-OMat-S v1.0.0 (with D3) and a third one relaxed 506 random, grown and altered starts, and any that split or came within 4.3 Å of its periodic image was dropped. r²SCAN+rVV10 at 450 eV on a 1×1 k-mesh shifted off Γ began to relax 15 of their low structures, and went on with 5, of which 3 had the full settings. A potential also chose some of the relaxations' steps, but every structure here ends on DFT's own forces (at most 0.06 eV/Å, or 0.08 in the other relaxed methods).", "definitions": "A cluster is heaped if an atom sits on top of others, or stands over 1.2 Å above one and clearly further from the slab, so an upright one counts. Any other is called flat, and can be tilted, puckered or even three-dimensional. Either may be a saddle. One under which a bond of the slab has parted counts apart, as reacted. Reactions, alloying and defects weren't searched for. But for their difference, the energies are of the lower of flat and heaped, and a positive binding is a gain.", "known_errors": "This method missed our own marks against measurements. In r²SCAN+rVV10, dimers' binding on metals had a median error of 47% (0.09 eV; always guessing the measured median gives 34%), too strong in 6 of 14, with the right sign in 10 of 11 changes over 0.1 eV. Lone atoms' binding, nearly all on metals, had a median error of 26% (0.53 eV; always guessing the measured median gives 15%), too strong in 21 of 26, with the right sign in 48 of 62 changes over 0.1 eV. Whether the flat cluster of six is the lower gave the observed wetting in 50 of 59 pairs, and wrongly said 'wets' in 9 and 'does not wet' in 0, while guessing that metals alone are wetted gets 50. No nitride, silica or passivated face was among these. A search of twice the effort from another seed, on 25 random pairs of this sort, ended over 0.1 eV lower for 8 of 129 structures and as much higher for 1 (by at most 1.2 eV, or 11% of that one's binding against free atoms). It found 6 forms that the first hadn't, and missed 3. With a denser mesh (and a metal one layer thicker) or a wider sheet, the binding per atom of 12 clusters of four against free atoms moved by at most 0.09 eV (2%). Heaped less flat moved by at most 0.11 eV (10% of its mean size), but for one case whose new search missed the lowest heap, by 2.0 eV.", "doubts": ["Some of these results are doubtful; see the notes after them."], "note": "Its flat form's atoms differ in height by 0.9 Å, so that form isn't a level layer.", "energies_eV": {"heaped less flat, for the whole cluster (positive if flat is lower)": {"r²SCAN+rVV10": -2.14, "rev-vdW-DF2": -2.67, "HSE06+D3(BJ)": -1.88}, "binding per atom, against lone adatoms": {"r²SCAN+rVV10": 1.17, "PBEsol": 1.76, "rev-vdW-DF2": 1.37, "HSE06+D3(BJ)": 0.83}, "binding of the last atom, against a lone adatom": {"r²SCAN+rVV10": 1.89, "PBEsol": 3.77, "rev-vdW-DF2": 2.67}, "binding per atom, against free atoms": {"r²SCAN+rVV10": 1.83, "PBEsol": 2.44, "rev-vdW-DF2": 1.98, "HSE06+D3(BJ)": 1.45}, "binding against two clusters, of 4 and 2 atoms": {"r²SCAN+rVV10": 2.64, "PBEsol": 4.83, "rev-vdW-DF2": 3.59, "HSE06+D3(BJ)": 1.93}, "binding against two clusters, of 3 and 3 atoms": {"r²SCAN+rVV10": 3.01, "PBEsol": 4.58, "rev-vdW-DF2": 3.88}}, "agreement_on_the_sign": {"heaped less flat, for the whole cluster (positive if flat is lower)": "all 3 methods agree", "binding per atom, against lone adatoms": "all 4 methods agree"}, "changes_of_form": ["In PBEsol the flat cluster became heaped.", "The methods' values for the heaped cluster are of unlike magnetic states, whose atoms' moments sum to 17.5 μB in r²SCAN+rVV10, 1.8 μB in PBEsol, 9.4 μB in rev-vdW-DF2 and 17.6 μB in HSE06+D3(BJ)."], "structures_in_r²SCAN+rVV10": {"surface_cell_ang": [[11.56, 0.0], [-1.57, 11.45]], "flat": {"shape": "planar", "raised_atoms": 0, "distances_between_neighbours_ang": [2.54, 2.55, 2.57, 2.59, 2.6, 2.63, 2.63, 2.69, 2.81], "each_atom's_nearest_in_the_slab_ang": ["N 2.15", "H 2.96, H 3.05, H 3.32", "H 2.79, H 3.13", "H 2.82, H 3.21", "N 2.22, H 2.54", "N 2.21, H 2.51"], "heights_over_the_clean_slab's_highest_atom_but_H_ang": [0.86, 1.67, 1.48, 1.51, 0.89, 0.78], "largest_move_of_a_slab_atom_but_H_ang": 0.22, "bader_charge_e": 0.23, "atoms'_Hirshfeld_moments_muB": [4.4, -4.3, 4.4, -4.6, -4.5, 4.4], "moment_of_the_cell_muB": 0.0, "highest_filled_and_lowest_empty_level_on_the_mesh_from_the_vacuum_eV": [-3.52, -2.89], "binding_within_the_cluster_lifted_off_and_frozen_eV": 6.13, "binding_of_that_frozen_cluster_to_the_slab_eV": 2.72, "distance_to_its_periodic_image_ang": 6.1, "atoms_from_its_middle_ang": ["Mn 2.07 -0.40 -0.34", "Mn -0.15 -1.37 0.47", "Mn -2.16 0.41 0.29", "Mn 2.00 -2.89 0.31", "Mn 0.14 1.32 -0.31", "Mn -1.90 2.93 -0.42"], "nearest_slab_atoms_ang": ["N 3.57 0.90 -1.16", "N -0.97 4.79 -1.17", "N 1.39 2.96 -1.15", "H 4.39 0.29 -0.95", "H -1.83 5.38 -0.99", "H 0.84 3.72 -0.76", "H 3.74 1.74 -0.62", "H 2.30 3.01 -0.72", "H -2.25 0.82 -2.48", "H 1.80 -2.73 -2.50", "H -0.26 5.29 -0.63", "H -0.16 -1.00 -2.47", "H -0.79 -4.11 -0.69", "H -3.11 -2.44 -0.59", "H -4.29 2.55 -2.52", "N -1.81 3.78 -3.58", "H -5.13 -0.72 -0.60", "H 5.09 -1.71 -0.82", "N 2.59 -0.03 -3.61", "N 0.40 1.89 -3.60", "Si 3.65 1.13 -2.93"]}, "heaped": {"shape": "three-dimensional", "raised_atoms": 3, "distances_between_neighbours_ang": [2.55, 2.55, 2.6, 2.61, 2.67, 2.67, 2.73, 2.73, 2.78, 2.78, 2.79, 2.8], "each_atom's_nearest_in_the_slab_ang": ["N 2.22", "N 2.24, N 2.24, H 2.40, H 2.42", "N 2.18", "H 2.83, H 2.96, H 3.25", "H 2.79, H 2.96", "H 4.61"], "heights_over_the_clean_slab's_highest_atom_but_H_ang": [1.22, -0.55, 1.27, 1.26, 1.25, 2.96], "largest_move_of_a_slab_atom_but_H_ang": 0.3, "bader_charge_e": 0.18, "atoms'_Hirshfeld_moments_muB": [4.3, 4.0, 4.3, 4.7, 4.7, -4.6], "moment_of_the_cell_muB": 18.0, "highest_filled_and_lowest_empty_level_on_the_mesh_from_the_vacuum_eV": [-3.55, -2.97], "binding_within_the_cluster_lifted_off_and_frozen_eV": 7.73, "binding_of_that_frozen_cluster_to_the_slab_eV": 3.27, "distance_to_its_periodic_image_ang": 8.8, "atoms_from_its_middle_ang": ["Mn 1.24 1.42 -0.02", "Mn -0.01 -0.02 -1.79", "Mn -1.24 -1.42 0.04", "Mn 1.54 -1.35 0.03", "Mn -1.55 1.34 0.01", "Mn 0.01 0.02 1.73"], "nearest_slab_atoms_ang": ["N -2.43 -2.80 -1.16", "N 2.49 2.85 -1.17", "N 1.04 -1.02 -3.49", "N -1.15 0.88 -3.49", "H -1.75 1.29 -2.78", "H 1.55 -1.57 -2.80", "H 2.13 3.73 -0.80", "H 3.41 2.64 -0.79", "H -2.10 -3.72 -0.85", "H -3.39 -2.62 -0.84", "H 3.84 0.31 -0.83", "H -0.23 3.86 -0.83", "N 1.53 1.77 -3.66", "H -4.09 -0.56 -0.66", "H 0.02 -4.14 -0.66", "Si 2.10 0.20 -4.14", "Si -0.10 2.12 -4.14"]}}, "states_in_HSE06+D3(BJ)": {"flat": {"moment_of_the_cell_muB": 0.0, "highest_filled_and_lowest_empty_level_on_the_mesh_from_the_vacuum_eV": [-3.56, -2.82]}, "heaped": {"moment_of_the_cell_muB": 18.0, "highest_filled_and_lowest_empty_level_on_the_mesh_from_the_vacuum_eV": [-3.49, -2.68]}, "clean slab": {"band_edges_from_the_vacuum_on_a_2x2_mesh_through_Gamma_eV": [-5.44, -0.76]}, "D3's_part_of_heaped_less_flat_which_can_jump_with_coordination_eV": -0.06}, "lone_adatom": {"binding_against_the_free_atom_eV": {"r²SCAN+rVV10": 0.66, "PBEsol": 0.68, "rev-vdW-DF2": 0.61, "HSE06+D3(BJ)": 0.62}, "in_r²SCAN+rVV10": {"each_atom's_nearest_in_the_slab_ang": ["N 2.23, H 2.54"], "heights_over_the_clean_slab's_highest_atom_but_H_ang": [0.76], "largest_move_of_a_slab_atom_but_H_ang": 0.13, "bader_charge_e": 0.08, "atoms'_Hirshfeld_moments_muB": [4.9], "moment_of_the_cell_muB": 5.0, "highest_filled_and_lowest_empty_level_on_the_mesh_from_the_vacuum_eV": [-3.31, -1.7]}}, "free_atom's_unpaired_electrons": {"r²SCAN+rVV10": 5.0, "PBEsol": 5.0, "rev-vdW-DF2": 5.0, "HSE06+D3(BJ)": 5.0}, "clean_slab_in_r²SCAN+rVV10": {"band_edges_from_the_vacuum_on_a_2x2_mesh_through_Gamma_eV": [-4.8, -0.71]}, "other_runs": "Those of the lone adatom, the clean slab and the other references are in this pair's record of two atoms, and each smaller cluster's in its own.", "notes_on_the_results": {"doubts": ["The lowest cluster of 2 lies at another depth than this size's, by over 1.5 Å. So a binding that counts from such a one includes a change of place, and can be large and of either sign.", "The program questioned the state or energy of the lone adatom in HSE06+D3(BJ) (dispersion_reference_change)."]}, "run_times": ["relaxations with a learned potential, and not DFT, 4 runs (126 atoms): 1 to 52 s each on one shared H100.", "search for a cluster's structures on the learned potential PET-MAD-S v1.6.0 (126 atoms): 1,810 s on 8 vCPUs (AMD EPYC).", "search for a cluster's structures on the learned potential PET-OMat-S v1.0.0 (126 atoms): 1,260 s on 8 vCPUs (AMD EPYC).", "r²SCAN+rVV10 points of a first look at a cluster (first steps chosen on PET-MAD-S v1.6.0, corrected to them), in the DFT code, 5 runs (126 atoms): 27 to 32 s each on one H100.", "r²SCAN+rVV10 points of a first look at a cluster (first steps chosen on PET-OMat-S v1.0.0, corrected to them), in the DFT code, 6 runs (126 atoms): 23 to 35 s each on one H100.", "r²SCAN+rVV10 points of a first look at a cluster, in the DFT code, 4 runs (126 atoms): 15 to 16 s each on one H100.", "r²SCAN+rVV10 points that relax a cluster (first steps chosen on PET-OMat-S v1.0.0, corrected to them), in the DFT code, 2 runs (126 atoms): 25 to 69 s each on one H100.", "r²SCAN+rVV10 points that relax a cluster, in the DFT code, 3 runs (126 atoms): 13 to 24 s each on one H100.", "r²SCAN+rVV10 points that relax a cluster, with the search for lower states (first steps chosen on PET-OMat-S v1.0.0, corrected to them), in the DFT code (126 atoms): 84 s on one H100.", "r²SCAN+rVV10 points that relax a cluster, with the search for lower states, in the DFT code, 2 runs (126 atoms): 56 to 124 s each on one H100.", "PBEsol points that relax a cluster, with the search for lower states (first steps chosen on PET-OMat-S v1.0.0, corrected to them), in the DFT code (126 atoms): 84 s on one H100.", "rev-vdW-DF2 points that relax a cluster, with the search for lower states (first steps chosen on PET-OMat-S v1.0.0, corrected to them), in the DFT code (126 atoms): 74 s on one H100.", "HSE06+D3(BJ) single point of a cluster on its slab, with the search for lower states, in the DFT code, 2 runs (126 atoms): 129 to 164 s each on one H100.", "r²SCAN+rVV10 single points of a cluster lifted off its slab, with the search for lower states, in the DFT code, 2 runs (6 atoms): 19 to 44 s each on one H100.", "PBEsol points that relax a cluster, with the search for lower states, in the DFT code, 2 runs (126 atoms): 51 to 89 s each on one H100.", "rev-vdW-DF2 points that relax a cluster, with the search for lower states, in the DFT code, 2 runs (126 atoms): 60 to 85 s each on one H100."]}